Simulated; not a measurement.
{"series": "Defects on a site of O in β-Ga2O3, at the charge +2", "what_changes": "the guest", "about": "These values are gathered from the members' own records, and the series may have further members that aren't given here. A pair of members is compared in the methods that have both. The methods disagree on it if two put it in opposite orders, each by more than any stated margin, and it's otherwise too close to tell if one is within that margin. Signs are counted likewise. A percentage is null where the mean size is within the margin. Agreement between methods doesn't show that they're right.", "quantities": [{"quantity": "the relaxation volume with the Fermi level tied to the conduction band's edge, in Å³", "methods_and_checks": ["Plane-wave PAW DFT, from supercells' stresses, with each method on its own lattice. Against measurements, and as a share of their mean size, HSE06 missed the volumes of 12 dopants in Si, Ge, GaAs and diamond by 20% on average, the pressure shifts of 16 levels in Si, Ge, GaAs and InP by 19%, and the traceless dipoles of 6 defects in Si and diamond by 26%, with every clear sign right. Most of those levels' shifts are largely the band's own. No other host was checked, and so no oxide or nitride."], "members": [{"member": "S on a site of O", "HSE06": 25.7, "DD-r²SCAN": 24.9, "r²SCAN": 25.0}, {"member": "Se on a site of O", "HSE06": 28.5, "DD-r²SCAN": 27.7, "r²SCAN": 27.8}, {"member": "Te on a site of O", "HSE06": 33.5, "DD-r²SCAN": 32.4, "r²SCAN": 32.7}, {"member": "a vacancy of O", "HSE06": 20.1, "DD-r²SCAN": 19.3, "r²SCAN": 19.1}], "agreement": {"margin": 0.7, "all methods": {"on_each_member's_sign": {"agree": 4, "disagree": 0}, "on_each_pair's_order": {"agree": 6, "disagree": 0}}, "DD-r²SCAN against HSE06": {"on_each_member's_sign": {"agree": 4, "disagree": 0}, "on_each_pair's_order": {"agree": 6, "disagree": 0}, "mean_difference": -0.875, "mean_absolute_difference_as_percent_of_the_mean_size": 3.2, "mean_absolute_difference_in_changes_between_members_as_percent_of_their_mean_size": 2.1}, "r²SCAN against HSE06": {"on_each_member's_sign": {"agree": 4, "disagree": 0}, "on_each_pair's_order": {"agree": 6, "disagree": 0}, "mean_difference": -0.8, "mean_absolute_difference_as_percent_of_the_mean_size": 3.0, "mean_absolute_difference_in_changes_between_members_as_percent_of_their_mean_size": 2.3}}}]}